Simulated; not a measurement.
{"formula": "Sc6Mg2CS", "space_group": "Fm-3m", "property": "orbital make-up of the electronic states", "method": {"name": "r²SCAN, with Löwdin's projections of the states", "program": "our DFT code", "known_error": "In our tests on 61 crystals, our DFT code and VASP agreed within 0.05 eV on a centre and 1 point on a share nine times in ten, but another choice of orbitals often changes a share by 10 to 60% of itself, and typically moves a centre by 0.1 eV, or by 0.3 for an early metal's d and 0.7 for a metal's p."}, "notes": ["Our DFT code projects the states on free atoms' orbitals, made orthogonal by Löwdin's method, and our own script averages over energy, so counts and shares are approximate.", "A shell's centre is the mean energy of the middle 80% of its filled states, over all its element's atoms, and its marks are the means around their 10% and 90% points. Its count includes its share of the bonds, so a formally empty shell has one too.", "Energies are from the Fermi level, and states are counted down to −17 eV. A shell may have gaps between its marks, so its centre is a mean and needn't be a level. Weight in a distant band can pull a mark far out, and the centre too.", "Densities of states are of both spins, and are converged to about 5%, except beside narrow peaks and in dips. Those at the Fermi level are averaged over about 0.1 eV, so beside a steep edge they take in its tail.", "The rest of the states lies in shells that aren't named, such as most elements' outer s, or in no orbital, as between the atoms. Most metals' empty p shells aren't projected on, so their neighbours' counts and shares take in part of that weight.", "The d shell of Sc is wide enough to take in part of the neighbours' states, so its weight in the filled states and at the Fermi level can be too high."], "caution": "The crystal's structure or ground state is in some doubt; see the notes after the results.", "structure": {"cell": {"a": 9.498}, "sites": [["Sc", "24e", 0.236, 0, 0], ["Mg", "8c", 0.25, 0.25, 0.25], ["C", "4a", 0, 0, 0], ["S", "4b", 0.5, 0.5, 0.5]], "relaxed_in": "r²SCAN", "starting_structure": "a guess, made by putting other elements into another crystal's structure, and relaxing or resizing it with learned potentials"}, "values": {"filled_shells": {"Sc 3d": {"electrons_per_atom": 1.9, "centre_eV": -1.36, "lower_mark_eV": -5.4, "upper_mark_eV": -0.1}, "C 2p": {"electrons_per_atom": 3.5, "centre_eV": -2.92, "lower_mark_eV": -3.7, "upper_mark_eV": -2.2}, "S 3p": {"electrons_per_atom": 4.7, "centre_eV": -5.52, "lower_mark_eV": -5.7, "upper_mark_eV": -3.7}}, "states_at_the_fermi_level_per_eV_per_atom": 0.71, "mean_states_per_eV_per_atom_in_ranges_from_the_fermi_level": {"−1.5 to 0 eV": 0.76, "−0.3 to 0 eV": 1.16, "0 to 0.3 eV": 0.58, "0 to 1.5 eV": 0.71}, "shares_at_the_fermi_level_percent": {"Sc 3d": 86, "the rest": 13}, "states_at_the_fermi_level_per_eV_per_atom_of_its_element": {"Sc 3d": 1.02, "C 2p": 0.035, "S 3p": 0.015}}, "ground_state": {"method": "r²SCAN", "program": "our DFT code", "energy_above_hull_meV_per_atom": 2, "magnetic_order": "ferromagnetic", "kind_of_order_is_decided_in_this_method": false}, "notes_on_the_results": {"notes": ["Within 1.5 eV of the Fermi level the density of states, per eV and atom and averaged over about 0.1 eV, is highest (1.59) at the upper end of that range. Within 1.5 eV of the Fermi level it is lowest (0.17) at the lower end of that range.", "The remaining notes are on the crystal's structure and ground state.", "The magnetic order is undecided, since a rougher run with opposed spins, which are slight within the atomic spheres, ended near or below parallel spins and wasn't followed up. DFT often gives a metal weak moments that the real one lacks, so this one's may not be real."]}, "run_times": {"this_property": ["Our DFT code, r²SCAN single point with density of states, 2 runs (10 atoms, 12×12×12 k-mesh for the density of states, spin-polarised): 23 s (7×7×7 k-mesh) and 28 s (10×10×10 k-mesh) on 16 vCPUs (AMD EPYC)."]}}